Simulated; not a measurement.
{"formula": "RaSi2P2", "space_group": "P4_2mc", "property": "orbital make-up of the electronic states", "method": {"name": "r²SCAN, with Löwdin's projections of the states", "program": "our DFT code", "known_error": "In our tests on 61 crystals, our DFT code and VASP agreed within 0.05 eV on a centre and 1 point on a share nine times in ten, but another choice of orbitals often changes a share by 10 to 60% of itself, and typically moves a centre by 0.1 eV, or by 0.3 for an early metal's d and 0.7 for a metal's p."}, "notes": ["Our DFT code projects the states on free atoms' orbitals, made orthogonal by Löwdin's method, and our own script averages over energy, so counts and shares are approximate.", "A shell's centre is the mean energy of the middle 80% of its filled states, over all its element's atoms, and its marks are the means around their 10% and 90% points. Its count includes its share of the bonds, so a formally empty shell has one too.", "Energies are from the valence-band top, and states are counted down to −17 eV. A shell may have gaps between its marks, so its centre is a mean and needn't be a level. Weight in a distant band can pull a mark far out, and the centre too.", "The shares of the highest filled and the lowest empty state are means over any states that are degenerate with them. Those within 0.3 eV can differ, since a flatter band nearby can outweigh that state.", "The rest of the states lies in shells that aren't named, such as most elements' outer s, or in no orbital, as between the atoms. Most metals' empty p shells aren't projected on, so their neighbours' counts and shares take in part of that weight.", "The empty d shell of Ra is projected on for the shares, and not for the counts.", "The d shell of Ra is wide enough to take in part of the neighbours' states, so its weight in the filled states can be too high.", "The values leave out spin–orbit coupling.", "The remaining notes are on the crystal's structure and ground state.", "Nearly all the compounds of Ra from which the hull is built are copies of like elements' compounds, so a missing competing phase is likelier than usual.", "The gap in r²SCAN is typically 20 to 30% too narrow, by our tests."], "values": {"filled_shells": {"Si 3p": {"electrons_per_atom": 2.6, "centre_eV": null, "lower_mark_eV": null, "upper_mark_eV": -1.3}, "P 3p": {"electrons_per_atom": 4.2, "centre_eV": -2.43, "lower_mark_eV": -6.6, "upper_mark_eV": -0.7}}, "shares_within_0.3_eV_of_the_valence_band_top_percent": {"P 3p": 90, "Ra 6d": 4, "Si 3p": 1, "the rest": 4}, "shares_within_0.3_eV_of_the_conduction_band_bottom_percent": {"Ra 6d": 38, "Si 3p": 23, "P 3p": 12, "the rest": 27}, "shares_of_the_highest_filled_state_percent": {"P 3p": 96, "Ra 6d": 1, "the rest": 3}, "shares_of_the_lowest_empty_state_percent": {"Si 3p": 30, "Ra 6d": 30, "P 3p": 15, "the rest": 26}}, "structure": {"cell": {"a": 7.604, "c": 8.455}, "sites": [["Ra", "2a", 0, 0, 0], ["Ra", "2c", 0, 0.5, 0.0308], ["Si", "4e", 0.1686, 0.5, 0.6137], ["Si", "4e", 0.336, 0.5, 0.3716], ["P", "8f", 0.2415, 0.2611, 0.7574]], "relaxed_in": "r²SCAN", "starting_structure": "a guess, made by putting other elements into another crystal's structure, with its cell estimated from like compounds, by learned potentials and a fit to DFT's volumes"}, "ground_state": {"method": "r²SCAN", "program": "our DFT code", "energy_above_hull_meV_per_atom": 3, "magnetic_order": "none"}, "notes_on_the_results": {"notes": ["Part of Si 3p lies far down, among the s bands, which pull its lower mark down to −10.3 eV, and can pull its centre too, which comes out at −4.24 eV, so neither is given as a value."]}, "run_times": {"this_property": ["Our DFT code, r²SCAN single point with density of states, 2 runs (20 atoms, 48 k-points, 448-point k-mesh for the density of states): 76 s to 1.7 min each on 16 vCPUs (Intel Xeon).", "Of these, the runs added for the analysis of the shells (methods run: r²SCAN) used 20 vCPU-minutes.", "Of these, the runs added for the analysis of the band edges (methods run: r²SCAN) used 27 vCPU-minutes.", "A calculation may also rest on runs that weren't added for it."]}}